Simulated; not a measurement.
{"capacitor": "A film of polar (Pca2₁) Hf₀.₅Zr₀.₅O₂ (001), 8 cation planes thick, at the polar bulk's lattice, between W(110) electrodes, polarised upwards, with one added H atom between cation planes 4 and 5", "model": "It's a periodic stack at 0 K, which starts as one domain with abrupt, coherent interfaces, though the search may move their outermost anions. One slab of the electrode joins the film's top to the next image's bottom, which shorts the capacitor. The cell's area is 79.2 Å², each plane has 6 of the film's cations, and the electrodes are strained onto it. The alloy is one ordered arrangement, with the same composition in every layer, so its gap can differ from a random alloy's. Unless a change is named, the film starts stoichiometric, with each face ending in half of a plane of O, one for each outermost cation. Polarisation is counted from the cubic fluorite's, with every O kept between its two planes of cations.", "method": "Plane-wave PAW DFT in VASP 6.6.1 at 520 eV, with 2 irreducible k-points, Gaussian smearing of 0.15 eV and no spin. For each face the learned potential PET-MAD proposed structures, from a basin-hopping search of the registry and the outermost atoms' places, at one orientation of the electrode. Where it found several low ones, they were ranked by three DFT steps each, in a film of 6 cation planes whose middle was held as in the bulk. The whole stack's atoms and its third cell vector were then relaxed in r²SCAN+rVV10, with PET-MAD proposing the steps. Every other method is a single point on that structure. In that relaxed stack PET-MAD tried 24 places for the atom. After three DFT steps its best starts had 0.00 eV and 0.03 eV over the one that was relaxed in r²SCAN+rVV10, as a neutral cell. The defect repeats every 79 Å² (1.3×10¹⁴ cm⁻²), with its nearest image 5.2 Å away. A defect can trade electrons with the electrodes, and a charged one is then a sheet of charge, which can cost more than a dilute one would. The H comes from H₂ at 0 K, with no zero-point energy or correction of the molecule's binding. Where atoms took each other's sites, the defect is given where it ended. The bands' shifts are those of the electrostatic potential at the cations. A barrier is the distance from the Fermi level to the film's band edge, extrapolated to its outermost cations along the straight line of the electrostatic potential at its middle's atoms, whose slope is the field. In a polar (001) fluorite that line is fitted with a tail from each face, which falls to 31% a plane, so its field is the one that the middle would have without the faces' distortions. r²SCAN+rVV10's edges are those of a crystal that repeats the film's middle, on a Γ-centred mesh and without spin–orbit coupling. A layer's offset is null where it lacks a fifth or more of the bulk's anions.", "known_errors": "These energies have no measured values to be checked against. Faces of nearly the same energy can have very different barriers, and the search can miss a lower one. Between HfO₂, Hf₀.₅Zr₀.₅O₂ and ZrO₂ on one electrode, beyond the usual shift between those films, 30% of the barriers differed by over 0.25 eV (14% of their mean), and the worst by 2.5 eV, which can reverse the change on switching. So such a difference may come from the face that was found, and not from the film or electrode.", "numerical_checks": "The relaxation took 7 DFT points, and left a largest force of 0.035 eV/Å. A single point with spin ended with no moment over 0.05 µB.", "the_film's_bulk": {"lattice": "stress-free", "atoms_in_its_cell": 12, "that_cell's_r²SCAN+rVV10_edges_A": [5.245, 5.035, 5.057], "angles_deg": [90.0, 90.0, 90.0], "gaps_eV": {"r²SCAN+rVV10": 4.59, "PBEsol": 4.03, "LDA": 3.97, "RPBE": 4.14, "TASK": 5.33, "HSE06": 5.75}, "the_polar_phase's_r²SCAN+rVV10_polarisation_across_the_film_uC_per_cm2": 54.7, "its_PBEsol_optical_permittivity": 5.22}, "the_electrodes": {"crystal": "bcc W", "face": "W(110)", "r²SCAN+rVV10_bulk_a_b_c_A": [3.153, 3.153, 3.153], "principal_strains_to_fit_the_film_percent": [2.1, 0.3], "atomic_planes": 5, "atoms_in_its_first_plane": {"W": 11}}, "energy_to_make_it_eV": {"r²SCAN+rVV10": 1.03, "PBEsol": 0.85, "LDA": 0.68, "RPBE": 1.31, "the_methods_agree_in_sign": "yes", "PBEsol_on_a_finer_k-mesh": 0.83}, "without_the_defect": {"outcome": "It stays polar, with 107% of the bulk's polarisation across its middle.", "r²SCAN+rVV10_barriers_at_the_bottom_and_top_eV": {"for_electrons": [1.56, 2.04], "for_holes": [3.06, 2.58]}, "r²SCAN+rVV10_upward_field_MV_per_cm": 2.7}, "r²SCAN+rVV10_surroundings": {"the_moved_or_added_atom": {"height_above_the_bottom_cation_plane_A": 7.91, "its_nearest_atoms_A": "O 0.97; O 1.90; O 2.29; Hf 2.41; O 2.46; Hf 2.48; O 2.50; O 2.56", "Bader_charge_e": 0.6}, "electrons_that_the_electrode's_own_atoms_gain_at_the_bottom_and_top_by_Bader": [0.12, 0.09], "cation_planes_from_the_bottom": {"height_A": [0.0, 2.5, 5.03, 7.58, 10.15, 12.66, 15.16, 17.65], "cations'_offset_above_their_layer's_anions_A": [null, 0.26, 0.27, 0.29, 0.35, 0.35, 0.35, null], "that_offset_in_the_bulk_A": [0.29, 0.29, 0.29, 0.29, 0.29, 0.29, 0.29, 0.29], "states_at_the_Fermi_level_per_eV_and_cation": [0.11, 0.0068, 0.00039, 3.3e-05, 6.2e-05, 0.00067, 0.0081, 0.22], "cations'_mean_Bader_charge_e": [2.43, 2.67, 2.67, 2.67, 2.66, 2.67, 2.66, 2.26], "that_offset_without_the_defect_A": [null, 0.29, 0.31, 0.31, 0.31, 0.32, 0.32, null], "the_defect's_shift_of_the_bands_against_the_Fermi_level_eV": [-0.08, -0.23, -0.35, -0.47, -0.4, -0.29, -0.16, 0.0]}}, "r²SCAN+rVV10_structure": {"formula": "O96Hf24Zr24W55H1", "cell_A": [[5.245, 0.0, 0.0], [0.005, 15.105, 0.0], [-0.358, 3.574, 31.736]], "only_these_atoms_are_printed": "those within 4.5 Å of the defect", "atoms_x_y_z_A": "Hf 5.05 10.02 4.99; Zr 2.46 12.69 5.04; O 3.32 10.98 5.74; O 0.68 6.67 5.76; O 0.68 11.69 5.78; O 1.38 9.04 6.28; O 4.06 13.69 6.28; O 1.41 14.09 6.30; O 4.04 8.65 6.31; Hf 0.24 12.84 7.54; Zr 2.75 9.96 7.55; Hf 0.15 7.62 7.57; H 0.13 10.39 7.91; O 1.98 11.72 8.21; O 4.66 10.97 8.21; O 1.94 6.73 8.24; O 3.92 13.60 8.82; O 1.16 9.08 8.83; O 1.29 14.10 8.84; O 3.85 8.66 8.86; Zr 2.46 12.65 10.13; Zr 2.44 7.62 10.14; Hf 5.06 9.91 10.26; O 3.30 10.90 10.72; O 0.67 11.69 10.73; O 1.36 9.01 11.42; O 3.99 8.55 11.43"}, "run_times": ["r²SCAN+rVV10 relaxation of the film's bulk crystal in VASP (12 atoms): 974 s on 32 vCPUs (AMD EPYC).", "r²SCAN+rVV10, PBEsol, LDA, RPBE, TASK band edges of the film's bulk crystal in VASP (12 atoms): 110 s on 32 vCPUs (AMD EPYC).", "HSE06 band edges of the film's bulk crystal in VASP (12 atoms): 2,856 s on 32 vCPUs (AMD EPYC).", "r²SCAN+rVV10 Berry phases and PBEsol optical permittivity of the film's bulk crystal in VASP (12 atoms): 1,084 s on 32 vCPUs (AMD EPYC).", "r²SCAN+rVV10 relaxation of an electrode's bulk crystal in VASP (2 atoms): 181 s on 16 vCPUs (AMD EPYC).", "r²SCAN+rVV10 relaxation and single points of a molecule in VASP (2 atoms): 117 s on 16 vCPUs (AMD EPYC).", "search for an interface's structure with the learned potential PET-MAD, 2 runs (127 atoms): 578 to 656 s each on 32 vCPUs (Intel Xeon).", "first relaxation of a capacitor with the learned potential PET-MAD, 8 runs (163 to 199 atoms): 20 to 67 s each on 8 vCPUs (AMD EPYC).", "r²SCAN+rVV10 relaxation of a capacitor in VASP, with steps from PET-MAD, 11 runs (163 to 200 atoms): 1,349 to 4,029 s each on 32 vCPUs (AMD EPYC, Intel Xeon).", "search for a defect's site with the learned potential PET-MAD (199 atoms): 123 s on 32 vCPUs (Intel Xeon).", "r²SCAN+rVV10 single point of a capacitor in VASP, with Bader charges by critic2, 2 runs (199 to 200 atoms): 1,016 to 2,313 s each on 32 vCPUs (AMD EPYC, Intel Xeon).", "PBEsol, LDA, RPBE single points of a capacitor in VASP, 2 runs (199 to 200 atoms): 1,496 to 1,621 s each on 32 vCPUs (AMD EPYC, Intel Xeon).", "PBEsol single point of a capacitor in VASP, 2 runs (199 to 200 atoms): 1,546 to 2,415 s each on 32 vCPUs (AMD EPYC).", "r²SCAN+rVV10 single point of a capacitor with spin in VASP, 2 runs (199 to 200 atoms): 2,469 to 3,787 s each on 32 vCPUs (AMD EPYC, Intel Xeon).", "tighter r²SCAN+rVV10 single point of a capacitor with spin in VASP (199 atoms): 4,264 s on 32 vCPUs (AMD EPYC).", "TASK single point of a capacitor in VASP (199 atoms): 2,053 s on 32 vCPUs (AMD EPYC).", "r²SCAN+rVV10 band edges and Berry phase of a crystal that repeats the film's middle in VASP (12 atoms): 81 s on 32 vCPUs (AMD EPYC)."]}